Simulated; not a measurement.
{"series": "Adsorption of Hacac on rutile SnO₂(110)", "what_changes": "how the surface is ended", "about": "These values are gathered from the members' own records, and the series may have further members that aren't given here. A pair of members is compared in the methods that have both. The methods disagree on it if two put it in opposite orders, each by more than any stated margin, and it's otherwise too close to tell if one is within that margin. Signs are counted likewise. A percentage is null where the mean size is within the margin. Agreement between methods doesn't show that they're right.", "quantities": [{"quantity": "adsorption energy, in eV", "methods_and_checks": ["Plane-wave PAW DFT, with one adsorbate in a periodic slab's cell. A learned potential proposed the poses, r²SCAN+rVV10 relaxed the best, and the other functionals took its lowest structure, which they relaxed again on metals and left as it was elsewhere, so another form may be lower in them. Each value is for the lowest structure found in which the adsorbate stays whole, counted from the clean slab and the free adsorbate, and is negative for binding. A member that reacted in every start, or in effect in its lowest structure, is missing. Reactions weren't searched for and no barrier was calculated, so a member with no remark on a lower product may be only metastable too. Members can also differ in their cell, as each one's coverage shows, and unlike surfaces in their slab's thickness and in how fully they're ended."], "members": [{"member": "bare rutile SnO₂(110)", "note": "0.8 per nm²; O bonded to the surface's Sn at 2.19 Å; the search also met a lower product of a reaction, at -3.22 eV in r²SCAN+rVV10", "r²SCAN+rVV10": -2.22, "rev-vdW-DF2": -1.74, "RPBE-D3": -1.45, "HSE06-D3": -2.09, "ωB97M-V": -2.37}, {"member": "fluorinated rutile SnO₂(110), with 4.7 terminal F and 4.7 bridging F per nm²", "note": "0.8 per nm²; O bonded to the surface's Sn at 2.23 Å; its class is unchecked against measurements", "r²SCAN+rVV10": -1.02, "rev-vdW-DF2": -0.76, "RPBE-D3": -0.55, "HSE06-D3": -0.86, "ωB97M-V": -1.02}, {"member": "hydroxylated rutile SnO₂(110), with 4.7 terminal OH and 4.7 bridging OH per nm²", "note": "0.8 per nm²; hydrogen-bonded; its class is unchecked against measurements", "r²SCAN+rVV10": -0.79, "rev-vdW-DF2": -0.68, "RPBE-D3": -0.64, "HSE06-D3": -0.79, "ωB97M-V": -0.79}], "agreement": {"margin": 0.05, "all methods": {"on_each_member's_sign": {"agree": 3, "disagree": 0}, "on_each_pair's_order": {"agree": 2, "disagree": 1}}, "rev-vdW-DF2 against r²SCAN+rVV10": {"on_each_member's_sign": {"agree": 3, "disagree": 0}, "on_each_pair's_order": {"agree": 3, "disagree": 0}, "mean_difference": 0.283, "mean_absolute_difference_as_percent_of_the_mean_size": 21.1, "mean_absolute_difference_in_changes_between_members_as_percent_of_their_mean_size": 25.9}, "RPBE-D3 against r²SCAN+rVV10": {"on_each_member's_sign": {"agree": 3, "disagree": 0}, "on_each_pair's_order": {"agree": 2, "disagree": 1}, "mean_difference": 0.463, "mean_absolute_difference_as_percent_of_the_mean_size": 34.5, "mean_absolute_difference_in_changes_between_members_as_percent_of_their_mean_size": 43.4}, "HSE06-D3 against r²SCAN+rVV10": {"on_each_member's_sign": {"agree": 3, "disagree": 0}, "on_each_pair's_order": {"agree": 3, "disagree": 0}, "mean_difference": 0.0967, "mean_absolute_difference_as_percent_of_the_mean_size": 7.2, "mean_absolute_difference_in_changes_between_members_as_percent_of_their_mean_size": 11.2}, "ωB97M-V against r²SCAN+rVV10": {"on_each_member's_sign": {"agree": 3, "disagree": 0}, "on_each_pair's_order": {"agree": 3, "disagree": 0}, "mean_difference": -0.05, "mean_absolute_difference_as_percent_of_the_mean_size": 3.7, "mean_absolute_difference_in_changes_between_members_as_percent_of_their_mean_size": 10.5}}}]}